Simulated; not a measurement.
{"series": "Local modes of Zn_Ga–H_i(0) across hosts", "what_changes": "the host", "about": "These values are gathered from the members' own records, and the series may have further members that aren't given here. A pair of members is compared in the methods that have both. The methods disagree on it if two put it in opposite orders, each by more than any stated margin, and it's otherwise too close to tell if one is within that margin. Signs are counted likewise. A percentage is null where the mean size is within the margin. Agreement between methods doesn't show that they're right.", "quantities": [{"quantity": "the harmonic wavenumber of the highest local vibrational mode of the defect's light atoms and their neighbours, in cm⁻¹", "methods_and_checks": ["Plane-wave PAW DFT in VASP, by finite displacements, in cells of 64 to 224 sites. Each method relaxes the defect itself, on one fixed lattice. A mode counts as local only outside the host's phonon bands, so a defect with none may still vibrate faster than one whose mode lies in a gap between them. Another method's value is for the mode that is highest in r²SCAN, though it may not be that method's own highest. It's r²SCAN's value times their ratio, which may be from a smaller cell or fewer k-points. A small v is a vacancy. For modes of H, r²SCAN passed a check against 43 measured lines, mostly stretches, in Si, Ge, III–V and II–VI compounds and oxides. Taking the anharmonic fundamental where one is given, it was 3.3% off on average and 12% at worst, and its changes between defects in one host were 15% off, with the right sign in all 61 that were over 3%. Ten of those stretches have only a harmonic value, which was 5% too high on average. With the same anharmonic shifts, HSE06 was about 4% off (mostly too high), PBEsol 6% (mostly too low) and RPBE 3%."], "members": [{"member": "In₀.₅Ga₀.₅As, with In and Ga in alternate (001) planes (the real alloy is mostly random)", "note": "In r²SCAN it lies 687% above the host's phonon bands. The light atom with the largest share is H (99%), which is nearest to As at 1.52 Å.", "r²SCAN": 2104.0, "HSE06": 2158.0, "PBEsol": 1980.0, "RPBE": 2041.0}, {"member": "crystalline InGaZnO₄, with Ga and Zn ordered in rows", "note": "In r²SCAN it lies 411% above the host's phonon bands. The light atom with the largest share is H (94%), which is nearest to O at 0.97 Å.", "r²SCAN": 3563.0, "HSE06": 3648.0, "PBEsol": 3289.0, "RPBE": 3451.0}, {"member": "wurtzite GaN", "note": "In r²SCAN it lies 373% above the host's phonon bands. The light atom with the largest share is H (94%), which is nearest to N at 1.01 Å and Zn at 1.81 Å.", "r²SCAN": 3511.0, "HSE06": 3621.0, "PBEsol": 3388.0, "RPBE": 3474.0}, {"member": "zinc-blende GaAs", "note": "In r²SCAN it lies 673% above the host's phonon bands. The light atom with the largest share is H (99%), which is nearest to As at 1.52 Å and Zn at 1.85 Å.", "r²SCAN": 2204.0, "HSE06": 2257.0, "PBEsol": 2081.0, "RPBE": 2136.0}, {"member": "zinc-blende GaP", "note": "In r²SCAN it lies 515% above the host's phonon bands. The light atom with the largest share is H (98%), which is nearest to P at 1.41 Å and Zn at 1.87 Å.", "r²SCAN": 2446.0, "HSE06": 2519.0, "PBEsol": 2334.0, "RPBE": 2409.0}, {"member": "zinc-blende GaSb", "note": "In r²SCAN it lies 724% above the host's phonon bands. The light atom with the largest share is H (100%), which is nearest to Sb at 1.73 Å and Zn at 1.79 Å.", "r²SCAN": 1912.0, "HSE06": 1958.0, "PBEsol": 1794.0, "RPBE": 1808.0}], "agreement": {"margin": 10.0, "all methods": {"on_each_member's_sign": {"agree": 6, "disagree": 0}, "on_each_pair's_order": {"agree": 14, "disagree": 1}}, "HSE06 against r²SCAN": {"on_each_member's_sign": {"agree": 6, "disagree": 0}, "on_each_pair's_order": {"agree": 15, "disagree": 0}, "mean_difference": 70.2, "mean_absolute_difference_as_percent_of_the_mean_size": 2.7, "mean_absolute_difference_in_changes_between_members_as_percent_of_their_mean_size": 3.4}, "PBEsol against r²SCAN": {"on_each_member's_sign": {"agree": 6, "disagree": 0}, "on_each_pair's_order": {"agree": 14, "disagree": 1}, "mean_difference": -146.0, "mean_absolute_difference_as_percent_of_the_mean_size": 5.6, "mean_absolute_difference_in_changes_between_members_as_percent_of_their_mean_size": 6.5}, "RPBE against r²SCAN": {"on_each_member's_sign": {"agree": 6, "disagree": 0}, "on_each_pair's_order": {"agree": 14, "disagree": 1}, "mean_difference": -70.2, "mean_absolute_difference_as_percent_of_the_mean_size": 2.7, "mean_absolute_difference_in_changes_between_members_as_percent_of_their_mean_size": 4.6}}}]}